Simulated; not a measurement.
{"material": "I4/mmm ZrH₂(101) on I-42d CuGaSe₂(101)", "family": "metals on semiconductors and insulators", "design": {"substrate": "CuGaSe2", "film": "ZrH2", "fit": 1}, "method": "One abrupt interface between two stoichiometric slabs in vacuum, at 0 K, with the film strained to the substrate. Indices are on the axes of each space group's standard setting. Each crystal was relaxed beforehand in r²SCAN+rVV10 in VASP. The learned potential PET-MAD ranked its faces and endings, and with D3 chose the arrangement, and but for magnetic metals and some other magnets set the film's thinning and inner displacements and each slab's far face, which DFT holds as they are. r²SCAN+rVV10 in our DFT code (PAW, 480 eV, dipole correction) relaxed up to 6 Å on each side of the interface, and the same atoms of each slab alone, for up to three pairs of endings. The values are those of the pair with the highest work of separation less the cost of its two cuts, which is the potential's less what the bare slabs gain in DFT. Band edges are those of the unstrained bulk crystals in HSE06, plus any spin–orbit shift from r²SCAN in VASP, lined up by the atoms' potentials in each slab's middle, and followed to the interface along any field there.", "check_against_measurements": {"summary": "The barriers were compared with published measurements on 249 pairs, whatever face was measured and with a pair's two barriers related by its measured gap, and were 0.45 eV off for electrons and 0.53 for holes (root mean square), with the largest misses on wide gaps. Their differences between two substrates under one metal beat predicting none, though for electrons only narrowly without the gaps of over 5 eV, but those between two metals on one substrate didn't: they were 0.44 eV off against 0.38, though 70% of those measured at 0.2 eV or more had the right sign. The works were compared with those of 62 pairs, mostly from liquid drops on ceramics or glass and then raised by 28% (the median by which the solid metals' calculated surface energies exceed their liquids' measured surface tensions), and were 0.76 J/m² too high on average, most of all on nitrides, SiC and diamond, and their differences were worse than predicting none (1.04 against 0.54 J/m²). The dipole is unchecked. Where two metals' barriers were calculated to differ by 0.65 eV or more, the measured difference was typically a third of that, so a ranking of metals is the calculation's, and may not hold in real contacts. The 25 electron barriers that were calculated at 0.6 eV or less, with 1.5 eV or more for holes, were 0.5 eV too low on average. About a fifth of the library was added after this comparison: most of its magnets, ordered alloys and semimetals, every crystal of over 24 atoms, and those with Pr, Nd or a noble gas. Eleven electron barriers with those metals, seven of them Cr's, were then 0.77 eV off, or 0.43 without Cr on BN, which was 2.2 eV too low. Three more were stopped unfinished.", "properties": {"electron barrier": {"bar": "missed, with an error in a change of substrate of 0.63 eV, against a bar of 0.40 and 1.31 for predicting no change", "least_change_taken_as_resolved": "0.65 eV"}, "hole barrier": {"bar": "missed, with an error in a change of substrate of 0.80 eV, against a bar of 0.40 and 1.71 for predicting no change", "least_change_taken_as_resolved": "0.8 eV"}}, "failed": {"a barrier's change between two metals on one substrate": "an error of 0.44 eV, against a bar of 0.40 and 0.38 for predicting no change", "work of separation": "an error in a change of 1.04 J/m², against a bar of 0.45 and 0.54 for predicting no change"}}, "known_limit": "Against measurements of liquid metals on crystals with a gap, this method's works of separation did worse than predicting no change. They are those of ideal, clean faces, and can be many times the measured ones, above all on diamond, SiC and nitrides. Our DFT code often warns that a k-mesh, which is shifted off Γ, lacks the crystal's symmetry. For 107 bulk crystals with that warning, the HSE06 gaps were within 0.1 eV of VASP's. Its effect on the slabs is untested.", "warnings": ["Nothing tests how far the two crystals would react in time, or whether this interface could be grown. Other faces, endings or oxygen contents can give very different values."], "caution": "Some of these results are doubtful; see the notes after them.", "substrate": {"formula": "CuGaSe2", "space_group": "I-42d", "lattice_lengths_A": [5.594, 5.594, 11.04], "face": "(101)", "cells_in_the_ending": 1, "outer_planes_before_relaxing": "Se, Ga at 0.6 Å, Se at 1.3 Å, Ga at 1.9 Å", "on_the_relaxed_bare_face": "each element's outermost atom lies at a depth of 0.0 Å for Se, 1.2 Å for Ga and 3.0 Å for Cu", "hse06_gap_eV": 1.36, "r2scan_rvv10_gap_without_spin_orbit_coupling_eV": 0.59, "spin_orbit_coupling_included": true, "bare_ionisation_energy_eV": 5.65, "bare_electron_affinity_eV": 4.28}, "film": {"formula": "ZrH2", "space_group": "I4/mmm", "lattice_lengths_A": [3.508, 3.508, 4.443], "face": "(101)", "cells_in_the_ending": 1, "outer_planes_before_relaxing": "H, Zr at 0.7 Å, H at 1.4 Å, H at 2.8 Å", "on_the_relaxed_bare_face": "each element's outermost atom lies at a depth of 0.0 Å for H and 0.8 Å for Zr", "note": "The lattice lengths are the unstrained crystal's, and the bare levels the strained film's.", "bare_work_function_eV": 3.68}, "fit": "10 cells of ZrH₂(101) on 3 of CuGaSe₂(101), with [11-1] along [11-1], in 103.9 Å² and 240 atoms; the film is strained by +4.5% and +0.1% in the plane and −2.0% along its normal", "values": {"electron_barrier_eV": 0.42, "hole_barrier_eV": 0.95, "work_of_separation_J_per_m2": 1.19, "shortest_distance_across_A": 2.4, "interface_dipole_eV": -1.02}, "standard_errors": {}, "definitions": {"electron_barrier_eV": "The substrate's conduction edge less the Fermi level.", "hole_barrier_eV": "The Fermi level less the substrate's valence edge.", "work_of_separation_J_per_m2": "The energy to part the interface into two relaxed slabs, with the film still strained.", "shortest_distance_across_A": "The shortest distance between an atom of the substrate and one of the film.", "interface_dipole_eV": "How far joining raises the film's levels against the substrate's, from where a common vacuum level puts them."}, "search": ["the learned potential PET-MAD, with D3's dispersion, relaxed 32 placings of 2 pairs of endings, and has a work of separation of 1.31 J/m² for this one", "CuGaSe₂ ends, before relaxing and in one cell of its face, in Se, Ga at 0.6 Å, Se at 1.3 Å, Ga at 1.9 Å", "ZrH₂ ends, before relaxing and in one cell of its face, in H, Zr at 0.7 Å, H at 1.4 Å, H at 2.8 Å"], "other_endings": ["in the same DFT with CuGaSe₂ ending in Cu, Se at 0.6 Å, Cu at 1.2 Å, Se at 1.9 Å, which ranks 0.12 J/m² behind: electron barrier 0.36 eV, hole barrier 1.01 eV, dipole −0.86 eV and work of separation 1.07 J/m², with a bare ionisation energy of 5.54 eV for CuGaSe₂ and H–Cu nearest across (its joined cell's furthest atom, of Cu, moved 0.97 Å; less sure, for the start of a reaction or of mixing)"], "bonding": "shortest distance across 2.40 Å (H–Se, the film's atom first); contacts within 1.17 times their covalent radii and 0.7 Å of both atoms' shortest: Zr–Ga 3.9 per nm² at 2.72–3.21 Å, Zr–Se 9.6 per nm² at 2.75–3.21 Å", "structure": {"cell_A": [[-2.797, 6.188, 0.0], [-13.986, -6.188, 0.0], [0.0, 0.0, 48.0]], "symbols": "Cu Se Cu Se Ga Se Ga Se Cu Se Cu Se Ga Se Ga Se Cu Se Cu Se Ga Se Ga Se Cu Se Cu Se Ga Se Ga Se Cu Se Cu Se Ga Se Ga Se Cu Se Cu Se Ga Se Ga Se Cu Se Cu Se Ga Se Ga Se Cu Se Cu Se Ga Se Ga Se Cu Se Cu Se Ga Se Ga Se Cu Se Cu Se Ga Se Ga Se Cu Se Cu Se Ga Se Ga Se Cu Se Cu Se Ga Se Ga Se Cu Se Cu Se Ga Se Ga Se Cu Se Cu Se Ga Se Ga Se Cu Se Cu Se Ga Se Ga Se H Zr H H Zr H H Zr H H Zr H H Zr H H Zr H H Zr H H Zr H H Zr H H Zr H H Zr H H Zr H H Zr H H Zr H H Zr H H Zr H H Zr H H Zr H H Zr H H Zr H H Zr H H Zr H H Zr H H Zr H H Zr H H Zr H H Zr H H Zr H H Zr H H Zr H H Zr H H Zr H H Zr H H Zr H H Zr H H Zr H H Zr H H Zr H H Zr H H Zr H", "substrate_atoms": 120, "positions_from_the_learned_potential_A": [[-5.67, 0.38, 7.22], [-7.37, 1.67, 6.53], [-5.92, 2.95, 7.82], [-4.09, -0.96, 8.12], [-8.31, 1.01, 8.62], [-9.77, 2.84, 9.37], [-5.59, -1.44, 9.97], [-7.0, 0.42, 10.6], [-5.6, 2.27, 11.21], [-6.97, 4.13, 11.83], [-2.8, -0.2, 12.45], [-9.79, 1.65, 13.06], [-8.39, 3.53, 13.7], [-4.22, 5.39, 14.33], [-5.59, 1.06, 14.95], [-6.99, 2.94, 15.59], [-5.59, 4.79, 16.2], [-9.77, 0.47, 16.82], [-8.39, 2.33, 17.44], [-4.2, 4.18, 18.05], [-5.59, -0.13, 18.69], [-7.01, 1.73, 19.32], [-5.59, 3.59, 19.94], [-4.2, -0.72, 20.58], [-8.39, 1.13, 21.19], [-9.77, 2.99, 21.81], [-5.59, -1.33, 22.44], [-6.99, 0.52, 23.04], [-5.59, 2.4, 23.68], [-7.01, 4.26, 24.31], [-2.8, -0.07, 24.93], [-9.79, 1.79, 25.58], [-8.4, 3.65, 26.17], [-4.18, 5.54, 26.85], [-5.48, 1.11, 27.56], [-7.02, 2.92, 28.0], [-5.69, 4.82, 28.58], [-9.85, 0.58, 29.35], [-8.06, 2.24, 30.12], [-4.44, 4.11, 30.62], [-14.07, -5.81, 7.22], [-1.78, 1.67, 6.53], [-14.31, -3.24, 7.82], [-15.28, -0.96, 8.12], [-2.71, 1.01, 8.62], [-4.17, 2.84, 9.37], [-2.79, 4.75, 9.97], [-1.4, 0.42, 10.6], [-13.99, -3.92, 11.21], [-15.36, -2.06, 11.83], [-13.99, -0.2, 12.45], [-4.2, 1.65, 13.06], [-2.8, 3.53, 13.7], [-12.61, -0.8, 14.33], [-13.99, -5.12, 14.95], [-1.4, 2.94, 15.59], [-13.99, -1.4, 16.2], [-4.17, 0.47, 16.82], [-2.8, 2.33, 17.44], [-12.59, -2.01, 18.05], [-2.8, 6.06, 18.69], [-1.42, 1.73, 19.32], [-13.99, -2.6, 19.94], [-15.38, -0.72, 20.58], [-2.8, 1.13, 21.19], [-4.17, 2.99, 21.81], [-2.8, 4.86, 22.44], [-1.4, 0.52, 23.04], [-13.99, -3.79, 23.68], [-15.41, -1.93, 24.31], [-13.99, -0.07, 24.93], [-4.23, 1.77, 25.6], [-2.91, 3.67, 26.08], [-12.55, -0.64, 26.77], [-14.01, -4.96, 27.58], [-1.44, 3.12, 27.9], [-14.16, -1.11, 28.48], [-4.08, 0.53, 29.42], [-2.23, 2.18, 29.99], [-12.82, -1.65, 30.4], [-11.27, 0.38, 7.22], [-12.97, 1.67, 6.53], [-8.71, -3.24, 7.82], [-9.69, -0.96, 8.12], [-13.9, 1.01, 8.62], [-12.57, -3.35, 9.37], [-11.18, -1.44, 9.97], [-12.59, 0.42, 10.6], [-11.19, 2.27, 11.21], [-9.77, -2.06, 11.83], [-8.39, -0.2, 12.45], [-12.59, -4.53, 13.06], [-11.19, -2.66, 13.7], [-7.01, -0.8, 14.33], [-11.19, 1.06, 14.95], [-9.79, -3.25, 15.59], [-8.39, -1.4, 16.2], [-15.36, 0.47, 16.82], [-11.19, -3.86, 17.44], [-6.99, -2.01, 18.05], [-11.19, -0.13, 18.69], [-12.61, 1.73, 19.32], [-8.39, -2.6, 19.94], [-9.79, -0.72, 20.58], [-13.99, 1.13, 21.19], [-12.57, -3.19, 21.81], [-11.19, -1.33, 22.44], [-12.59, 0.52, 23.04], [-11.19, 2.4, 23.68], [-9.81, -1.93, 24.31], [-8.39, -0.07, 24.93], [-12.63, -4.43, 25.62], [-11.24, -2.56, 26.12], [-6.95, -0.65, 26.79], [-11.16, 1.22, 27.45], [-9.79, -3.12, 27.95], [-8.47, -1.23, 28.57], [-12.55, -5.48, 29.45], [-10.84, -3.67, 30.12], [-6.74, -1.49, 30.32], [-9.22, -1.76, 41.47], [-10.83, -0.71, 40.65], [-7.74, -2.71, 40.05], [-11.02, -0.57, 38.64], [-7.93, -2.58, 37.93], [-9.58, -1.49, 37.3], [-8.06, -2.47, 35.89], [-9.72, -1.38, 35.28], [-11.36, -0.32, 34.49], [-9.78, -1.32, 33.19], [-8.09, -0.29, 32.48], [-8.41, -2.36, 32.12], [-12.57, -1.76, 41.47], [-14.18, -0.71, 40.65], [-11.1, -2.71, 40.05], [-14.38, -0.57, 38.64], [-11.28, -2.58, 37.93], [-12.94, -1.49, 37.3], [-11.44, -2.47, 35.89], [-13.09, -1.37, 35.24], [-14.72, -0.29, 34.46], [-13.18, -1.27, 33.17], [-11.36, -0.27, 32.39], [-11.61, -2.31, 32.45], [-10.62, 1.33, 41.47], [-9.43, -3.81, 40.65], [-9.14, 0.38, 40.05], [-9.62, -3.67, 38.64], [-9.33, 0.52, 37.93], [-10.98, 1.6, 37.3], [-9.45, 0.62, 35.89], [-11.09, 1.69, 35.28], [-9.95, -3.42, 34.71], [-11.14, 1.73, 33.19], [-9.48, 2.89, 32.51], [-9.69, 0.86, 32.07], [-11.18, -4.85, 41.47], [-12.79, -3.81, 40.65], [-12.5, 0.38, 40.05], [-12.98, -3.67, 38.64], [-12.68, 0.52, 37.93], [-11.54, -4.59, 37.3], [-12.82, 0.62, 35.88], [-11.69, -4.5, 35.28], [-13.31, -3.39, 34.57], [-11.79, -4.48, 33.17], [-10.02, -3.41, 32.68], [-12.98, 0.88, 31.93], [-14.53, -4.85, 41.47], [-2.16, 2.38, 40.65], [-15.85, 0.38, 40.05], [-2.35, 2.52, 38.64], [-13.24, -5.67, 37.93], [-0.91, 1.6, 37.3], [-13.39, -5.55, 35.89], [-1.06, 1.73, 35.29], [-2.7, 2.81, 34.61], [-1.17, 1.83, 33.22], [-13.4, -3.33, 32.52], [-13.68, -5.35, 32.01], [-3.9, 1.33, 41.47], [-5.51, 2.38, 40.65], [-2.43, 0.38, 40.05], [-5.7, 2.52, 38.64], [-2.61, 0.52, 37.93], [-4.27, 1.6, 37.3], [-2.76, 0.62, 35.89], [-4.42, 1.68, 35.26], [-6.07, 2.78, 34.53], [-4.55, 1.77, 33.13], [-2.82, 2.92, 32.56], [-3.03, 0.89, 32.04], [-7.26, 1.33, 41.47], [-8.87, 2.38, 40.65], [-5.79, 0.38, 40.05], [-9.06, 2.52, 38.64], [-5.97, 0.52, 37.93], [-7.62, 1.6, 37.3], [-6.12, 0.61, 35.88], [-7.76, 1.71, 35.26], [-9.39, 2.78, 34.58], [-7.82, 1.79, 33.19], [-6.15, 2.91, 32.49], [-6.38, 0.97, 31.87], [-15.93, -1.76, 41.47], [-3.56, 5.48, 40.65], [-14.46, -2.71, 40.05], [-3.75, 5.61, 38.64], [-14.64, -2.58, 37.93], [-2.31, 4.7, 37.3], [-14.77, -2.45, 35.89], [-2.42, 4.83, 35.27], [-1.28, -0.27, 34.61], [-2.49, 4.97, 33.14], [-14.78, -0.24, 32.3], [-15.1, -2.28, 31.97], [-5.3, 4.43, 41.47], [-4.11, -0.71, 40.65], [-3.83, 3.48, 40.05], [-4.31, -0.57, 38.64], [-4.01, 3.61, 37.93], [-5.67, 4.7, 37.3], [-4.16, 3.73, 35.88], [-5.83, 4.82, 35.23], [-4.68, -0.3, 34.45], [-3.21, -1.19, 33.09], [-1.42, -0.19, 32.6], [-4.43, 3.98, 33.43], [-5.86, -1.76, 41.47], [-7.47, -0.71, 40.65], [-7.18, 3.48, 40.05], [-7.66, -0.57, 38.64], [-7.37, 3.61, 37.93], [-6.22, -1.49, 37.3], [-7.51, 3.72, 35.88], [-6.36, -1.38, 35.25], [-7.99, -0.31, 34.54], [-6.43, -1.28, 33.18], [-4.78, -0.16, 32.29], [-7.72, 4.01, 32.05]], "relaxed_positions_A": [[-5.67, 0.38, 7.22], [-7.37, 1.67, 6.53], [-5.92, 2.95, 7.82], [-4.09, -0.96, 8.12], [-8.31, 1.01, 8.62], [-9.77, 2.84, 9.37], [-5.59, -1.44, 9.97], [-7.0, 0.42, 10.6], [-5.6, 2.27, 11.21], [-6.97, 4.13, 11.83], [-2.8, -0.2, 12.45], [-9.79, 1.65, 13.06], [-8.39, 3.53, 13.7], [-4.22, 5.39, 14.33], [-5.59, 1.06, 14.95], [-6.99, 2.94, 15.59], [-5.59, 4.79, 16.2], [-9.77, 0.47, 16.82], [-8.39, 2.33, 17.44], [-4.2, 4.18, 18.05], [-5.59, -0.13, 18.69], [-7.01, 1.73, 19.32], [-5.59, 3.59, 19.94], [-4.2, -0.72, 20.58], [-8.39, 1.13, 21.19], [-9.77, 2.99, 21.81], [-5.59, -1.33, 22.44], [-6.99, 0.52, 23.04], [-5.59, 2.4, 23.68], [-7.01, 4.26, 24.31], [-2.8, -0.07, 24.93], [-9.8, 1.79, 25.57], [-8.4, 3.63, 26.16], [-4.19, 5.53, 26.84], [-5.5, 1.11, 27.55], [-7.03, 2.92, 28.01], [-5.74, 4.85, 28.58], [-9.85, 0.55, 29.34], [-8.16, 2.26, 30.09], [-4.51, 4.14, 30.65], [-14.07, -5.81, 7.22], [-1.78, 1.67, 6.53], [-14.31, -3.24, 7.82], [-15.28, -0.96, 8.12], [-2.71, 1.01, 8.62], [-4.17, 2.84, 9.37], [-2.79, 4.75, 9.97], [-1.4, 0.42, 10.6], [-13.99, -3.92, 11.21], [-15.36, -2.06, 11.83], [-13.99, -0.2, 12.45], [-4.2, 1.65, 13.06], [-2.8, 3.53, 13.7], [-12.61, -0.8, 14.33], [-13.99, -5.12, 14.95], [-1.4, 2.94, 15.59], [-13.99, -1.4, 16.2], [-4.17, 0.47, 16.82], [-2.8, 2.33, 17.44], [-12.59, -2.01, 18.05], [-2.8, 6.06, 18.69], [-1.42, 1.73, 19.32], [-13.99, -2.6, 19.94], [-15.38, -0.72, 20.58], [-2.8, 1.13, 21.19], [-4.17, 2.99, 21.81], [-2.8, 4.86, 22.44], [-1.4, 0.52, 23.04], [-13.99, -3.79, 23.68], [-15.41, -1.93, 24.31], [-13.99, -0.07, 24.93], [-4.23, 1.77, 25.6], [-2.89, 3.67, 26.09], [-12.57, -0.65, 26.77], [-14.01, -4.97, 27.55], [-1.45, 3.11, 27.92], [-14.19, -1.11, 28.51], [-4.11, 0.57, 29.45], [-2.22, 2.16, 30.01], [-12.78, -1.63, 30.39], [-11.27, 0.38, 7.22], [-12.97, 1.67, 6.53], [-8.71, -3.24, 7.82], [-9.69, -0.96, 8.12], [-13.9, 1.01, 8.62], [-12.57, -3.35, 9.37], [-11.18, -1.44, 9.97], [-12.59, 0.42, 10.6], [-11.19, 2.27, 11.21], [-9.77, -2.06, 11.83], [-8.39, -0.2, 12.45], [-12.59, -4.53, 13.06], [-11.19, -2.66, 13.7], [-7.01, -0.8, 14.33], [-11.19, 1.06, 14.95], [-9.79, -3.25, 15.59], [-8.39, -1.4, 16.2], [-15.36, 0.47, 16.82], [-11.19, -3.86, 17.44], [-6.99, -2.01, 18.05], [-11.19, -0.13, 18.69], [-12.61, 1.73, 19.32], [-8.39, -2.6, 19.94], [-9.79, -0.72, 20.58], [-13.99, 1.13, 21.19], [-12.57, -3.19, 21.81], [-11.19, -1.33, 22.44], [-12.59, 0.52, 23.04], [-11.19, 2.4, 23.68], [-9.81, -1.93, 24.31], [-8.39, -0.07, 24.93], [-12.63, -4.42, 25.61], [-11.25, -2.55, 26.12], [-6.94, -0.67, 26.77], [-11.18, 1.19, 27.45], [-9.79, -3.14, 27.91], [-8.48, -1.25, 28.55], [-12.57, -5.46, 29.45], [-10.83, -3.64, 30.1], [-6.74, -1.51, 30.29], [-9.09, -1.86, 41.47], [-10.7, -0.81, 40.65], [-7.61, -2.81, 40.05], [-10.89, -0.67, 38.64], [-7.8, -2.67, 37.93], [-9.45, -1.59, 37.3], [-8.02, -2.5, 35.89], [-9.7, -1.38, 35.28], [-11.33, -0.32, 34.55], [-9.78, -1.29, 33.2], [-8.13, -0.26, 32.42], [-8.46, -2.34, 32.07], [-12.44, -1.86, 41.47], [-14.05, -0.81, 40.65], [-10.97, -2.81, 40.05], [-14.24, -0.67, 38.64], [-11.15, -2.67, 37.93], [-12.81, -1.59, 37.3], [-11.39, -2.49, 35.89], [-13.06, -1.39, 35.24], [-14.69, -0.3, 34.5], [-13.21, -1.25, 33.2], [-11.41, -0.22, 32.47], [-11.64, -2.28, 32.4], [-10.49, 1.24, 41.47], [-9.3, -3.9, 40.65], [-9.01, 0.29, 40.05], [-9.49, -3.76, 38.64], [-9.19, 0.42, 37.93], [-10.85, 1.51, 37.3], [-9.4, 0.6, 35.88], [-11.09, 1.69, 35.28], [-9.93, -3.42, 34.74], [-11.16, 1.77, 33.21], [-9.52, 2.93, 32.53], [-9.75, 0.9, 32.07], [-11.05, -4.95, 41.47], [-12.66, -3.9, 40.65], [-12.37, 0.29, 40.05], [-12.85, -3.76, 38.64], [-12.55, 0.42, 37.93], [-11.41, -4.68, 37.3], [-12.78, 0.59, 35.89], [-11.68, -4.5, 35.28], [-13.31, -3.41, 34.57], [-11.83, -4.43, 33.18], [-10.06, -3.37, 32.7], [-13.02, 0.91, 31.95], [-14.4, -4.95, 41.47], [-2.03, 2.29, 40.65], [-15.72, 0.29, 40.05], [-2.22, 2.42, 38.64], [-13.11, -5.77, 37.93], [-0.78, 1.51, 37.3], [-13.35, -5.59, 35.89], [-1.04, 1.72, 35.29], [-2.67, 2.78, 34.63], [-1.19, 1.86, 33.22], [-13.46, -3.28, 32.51], [-13.73, -5.31, 31.99], [-3.77, 1.24, 41.47], [-5.38, 2.29, 40.65], [-2.3, 0.29, 40.05], [-5.57, 2.42, 38.64], [-2.48, 0.42, 37.93], [-4.14, 1.51, 37.3], [-2.72, 0.59, 35.9], [-4.39, 1.67, 35.26], [-6.04, 2.76, 34.57], [-4.54, 1.8, 33.14], [-2.85, 2.97, 32.56], [-3.05, 0.9, 32.05], [-7.13, 1.24, 41.47], [-8.74, 2.29, 40.65], [-5.65, 0.29, 40.05], [-8.93, 2.42, 38.64], [-5.84, 0.42, 37.93], [-7.49, 1.51, 37.3], [-6.07, 0.59, 35.88], [-7.73, 1.69, 35.25], [-9.37, 2.76, 34.59], [-7.86, 1.79, 33.18], [-6.16, 2.93, 32.52], [-6.36, 0.98, 31.84], [-15.8, -1.86, 41.47], [-3.42, 5.38, 40.65], [-14.33, -2.81, 40.05], [-3.62, 5.52, 38.64], [-14.51, -2.67, 37.93], [-2.18, 4.6, 37.3], [-14.73, -2.48, 35.89], [-2.4, 4.81, 35.27], [-1.26, -0.29, 34.62], [-2.5, 5.0, 33.14], [-14.82, -0.17, 32.36], [-15.14, -2.21, 31.91], [-5.17, 4.33, 41.47], [-3.98, -0.81, 40.65], [-3.7, 3.38, 40.05], [-4.17, -0.67, 38.64], [-3.88, 3.52, 37.93], [-5.53, 4.6, 37.3], [-4.11, 3.7, 35.88], [-5.8, 4.8, 35.23], [-4.65, -0.32, 34.52], [-3.21, -1.19, 33.14], [-1.44, -0.15, 32.62], [-4.45, 3.98, 33.4], [-5.73, -1.86, 41.47], [-7.34, -0.81, 40.65], [-7.05, 3.38, 40.05], [-7.53, -0.67, 38.64], [-7.24, 3.52, 37.93], [-6.09, -1.59, 37.3], [-7.47, 3.68, 35.88], [-6.34, -1.4, 35.24], [-7.98, -0.32, 34.51], [-6.47, -1.26, 33.19], [-4.77, -0.12, 32.41], [-7.7, 4.05, 32.0]], "largest_force_eV_per_A": 0.057}, "notes_on_the_results": {"warnings": ["The joined cell has rearranged, moving an atom of H in ZrH₂ by 1.5 Å, and another search could end elsewhere."]}, "run_times": ["structure search with the learned potential PET-MAD and D3 (240 atoms): 362 s on 16 vCPUs (AMD EPYC).", "r²SCAN+rVV10 potentials and edges of a bulk crystal in our DFT code (8 atoms): 7 s on 16 vCPUs (AMD EPYC).", "HSE06 band edges of a bulk crystal in our DFT code (8 atoms): 14 s on 16 vCPUs (AMD EPYC).", "r²SCAN+rVV10 relaxation of a slab in our DFT code, 5 runs (120 to 240 atoms): 193 to 2,365 s each on 16 vCPUs (Intel Xeon).", "r²SCAN+rVV10 single point of a slab in our DFT code, 2 runs (240 atoms): 429 to 541 s each on 60 vCPUs (Intel Xeon).", "r²SCAN+rVV10 single point of a slab in our DFT code, 3 runs (120 atoms): 135 to 395 s each on 16 vCPUs (Intel Xeon)."]}